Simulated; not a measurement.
{"series": "Guests on sites of Se at the intrinsic stacking fault on (1 1 1) in zinc-blende ZnSe", "what_changes": "the guest", "about": "These values are gathered from the members' own records, and the series may have further members that aren't given here. A pair of members is compared in the methods that have both. The methods disagree on it if two put it in opposite orders, each by more than any stated margin, and it's otherwise too close to tell if one is within that margin. Signs are counted likewise. A percentage is null where the mean size is within the margin. Agreement between methods doesn't show that they're right.", "quantities": [{"quantity": "the segregation energy on the site nearest the fault's middle, in eV", "methods_and_checks": [{"for": ["a vacancy of Se, neutral", "S on a site of Se, neutral", "Te on a site of Se, neutral"], "about": "Each energy is against a site far from the fault, and is negative where the fault binds the guest. r²SCAN relaxed a member in our DFT code, with plane waves and PAW, and any other functional is a single point on that structure, scaled to its own volume but for HSE06 and TASK. No segregation energy has been checked against a measurement."}, {"for": ["N on a site of Se, at a charge of −1", "P on a site of Se, at a charge of −1", "As on a site of Se, at a charge of −1", "Sb on a site of Se, at a charge of −1"], "about": "Each energy is against a site far from the fault, and is negative where the fault binds the guest. The fault is polar: in r²SCAN an electron's potential energy steps by +0.013 eV across it, as the height rises towards the cation face. So a negative guest lies 0.013 eV higher anywhere above the fault, until free carriers screen the step. Its energies are shifted to count from the crystal on the other side, with the repeated cell's own field taken out. Every method takes r²SCAN's step, so they agree more than they otherwise would. r²SCAN relaxed a member in our DFT code, with plane waves and PAW, and any other functional is a single point on that structure, scaled to its own volume but for HSE06 and TASK. No segregation energy has been checked against a measurement."}, {"for": ["F on a site of Se, at a charge of +1", "Cl on a site of Se, at a charge of +1", "Br on a site of Se, at a charge of +1", "I on a site of Se, at a charge of +1"], "about": "Each energy is against a site far from the fault, and is negative where the fault binds the guest. The fault is polar: in r²SCAN an electron's potential energy steps by +0.013 eV across it, as the height rises towards the cation face. So a positive guest lies 0.013 eV higher anywhere below the fault, until free carriers screen the step. Its energies are shifted to count from the crystal on the other side, with the repeated cell's own field taken out. Every method takes r²SCAN's step, so they agree more than they otherwise would. r²SCAN relaxed a member in our DFT code, with plane waves and PAW, and any other functional is a single point on that structure, scaled to its own volume but for HSE06 and TASK. No segregation energy has been checked against a measurement."}], "members": [{"member": "a vacancy of Se, neutral", "note": "In these narrow cells the rebonded form of such a vacancy differs by up to 0.06 eV in r²SCAN between directions that are alike in the perfect crystal. By an estimate that shifts a site's energy by up to about 0.025 eV, which can be over 100% of it.", "r2SCAN": -0.016, "HSE06": -0.019, "PBEsol": -0.019}, {"member": "N on a site of Se, at a charge of −1", "r2SCAN": 0.04, "HSE06": 0.03, "PBEsol": 0.04}, {"member": "F on a site of Se, at a charge of +1", "r2SCAN": -0.015, "HSE06": -0.011, "PBEsol": -0.012}, {"member": "P on a site of Se, at a charge of −1", "r2SCAN": 0.029, "HSE06": 0.024, "PBEsol": 0.029}, {"member": "S on a site of Se, neutral", "r2SCAN": 0.003, "HSE06": 0.001, "PBEsol": 0.003}, {"member": "Cl on a site of Se, at a charge of +1", "r2SCAN": -0.01, "HSE06": -0.006, "PBEsol": -0.009}, {"member": "As on a site of Se, at a charge of −1", "r2SCAN": 0.024, "HSE06": 0.02, "PBEsol": 0.024, "r2SCAN in VASP": 0.015}, {"member": "Br on a site of Se, at a charge of +1", "r2SCAN": -0.011, "HSE06": -0.005, "PBEsol": -0.01}, {"member": "Sb on a site of Se, at a charge of −1", "r2SCAN": 0.013, "HSE06": 0.012, "PBEsol": 0.012}, {"member": "Te on a site of Se, neutral", "r2SCAN": -0.005, "HSE06": -0.003, "PBEsol": -0.007}, {"member": "I on a site of Se, at a charge of +1", "r2SCAN": -0.013, "HSE06": -0.006, "PBEsol": -0.013}], "agreement": {"margin": 0.01, "all methods": {"on_each_member's_sign": {"agree": 6, "disagree": 0, "too_close_to_tell": 5}, "on_each_pair's_order": {"agree": 32, "disagree": 0, "too_close_to_tell": 23}}, "HSE06 against r2SCAN": {"on_each_member's_sign": {"agree": 6, "disagree": 0, "too_close_to_tell": 5}, "on_each_pair's_order": {"agree": 32, "disagree": 0, "too_close_to_tell": 23}, "mean_difference": -0.000182, "mean_absolute_difference_as_percent_of_the_mean_size": 26.8, "mean_absolute_difference_in_changes_between_members_as_percent_of_their_mean_size": 27.2}, "PBEsol against r2SCAN": {"on_each_member's_sign": {"agree": 7, "disagree": 0, "too_close_to_tell": 4}, "on_each_pair's_order": {"agree": 38, "disagree": 0, "too_close_to_tell": 17}, "mean_difference": -9.09e-05, "mean_absolute_difference_as_percent_of_the_mean_size": 6.1, "mean_absolute_difference_in_changes_between_members_as_percent_of_their_mean_size": 7.6}}}, {"quantity": "the segregation energy on the next site, 2.9 Å from the fault's middle, in eV", "methods_and_checks": [{"for": ["a vacancy of Se, neutral", "S on a site of Se, neutral", "Te on a site of Se, neutral"], "about": "Each energy is against a site far from the fault, and is negative where the fault binds the guest. r²SCAN relaxed a member in our DFT code, with plane waves and PAW, and any other functional is a single point on that structure, scaled to its own volume but for HSE06 and TASK. No segregation energy has been checked against a measurement."}, {"for": ["N on a site of Se, at a charge of −1", "P on a site of Se, at a charge of −1", "As on a site of Se, at a charge of −1", "Sb on a site of Se, at a charge of −1"], "about": "Each energy is against a site far from the fault, and is negative where the fault binds the guest. The fault is polar: in r²SCAN an electron's potential energy steps by +0.013 eV across it, as the height rises towards the cation face. So a negative guest lies 0.013 eV higher anywhere above the fault, until free carriers screen the step. Its energies are shifted to count from the crystal on the other side, with the repeated cell's own field taken out. Every method takes r²SCAN's step, so they agree more than they otherwise would. r²SCAN relaxed a member in our DFT code, with plane waves and PAW, and any other functional is a single point on that structure, scaled to its own volume but for HSE06 and TASK. No segregation energy has been checked against a measurement."}, {"for": ["F on a site of Se, at a charge of +1", "Cl on a site of Se, at a charge of +1", "Br on a site of Se, at a charge of +1", "I on a site of Se, at a charge of +1"], "about": "Each energy is against a site far from the fault, and is negative where the fault binds the guest. The fault is polar: in r²SCAN an electron's potential energy steps by +0.013 eV across it, as the height rises towards the cation face. So a positive guest lies 0.013 eV higher anywhere below the fault, until free carriers screen the step. Its energies are shifted to count from the crystal on the other side, with the repeated cell's own field taken out. Every method takes r²SCAN's step, so they agree more than they otherwise would. r²SCAN relaxed a member in our DFT code, with plane waves and PAW, and any other functional is a single point on that structure, scaled to its own volume but for HSE06 and TASK. No segregation energy has been checked against a measurement."}], "members": [{"member": "a vacancy of Se, neutral", "note": "In these narrow cells the rebonded form of such a vacancy differs by up to 0.06 eV in r²SCAN between directions that are alike in the perfect crystal. By an estimate that shifts a site's energy by up to about 0.025 eV, which can be over 100% of it.", "r2SCAN": -0.018, "HSE06": -0.022, "PBEsol": -0.023}, {"member": "N on a site of Se, at a charge of −1", "r2SCAN": 0.035, "HSE06": 0.026, "PBEsol": 0.033}, {"member": "F on a site of Se, at a charge of +1", "r2SCAN": -0.023, "HSE06": -0.025, "PBEsol": -0.022}, {"member": "P on a site of Se, at a charge of −1", "r2SCAN": 0.028, "HSE06": 0.026, "PBEsol": 0.027}, {"member": "S on a site of Se, neutral", "r2SCAN": 0.002, "HSE06": 0.0, "PBEsol": 0.002}, {"member": "Cl on a site of Se, at a charge of +1", "r2SCAN": -0.013, "HSE06": -0.012, "PBEsol": -0.012}, {"member": "As on a site of Se, at a charge of −1", "r2SCAN": 0.024, "HSE06": 0.023, "PBEsol": 0.023, "r2SCAN in VASP": 0.015}, {"member": "Br on a site of Se, at a charge of +1", "r2SCAN": -0.013, "HSE06": -0.011, "PBEsol": -0.012}, {"member": "Sb on a site of Se, at a charge of −1", "r2SCAN": 0.014, "HSE06": 0.016, "PBEsol": 0.014}, {"member": "Te on a site of Se, neutral", "r2SCAN": -0.004, "HSE06": -0.002, "PBEsol": -0.004}, {"member": "I on a site of Se, at a charge of +1", "r2SCAN": -0.015, "HSE06": -0.012, "PBEsol": -0.014}], "agreement": {"margin": 0.01, "all methods": {"on_each_member's_sign": {"agree": 9, "disagree": 0, "too_close_to_tell": 2}, "on_each_pair's_order": {"agree": 35, "disagree": 0, "too_close_to_tell": 20}}, "HSE06 against r2SCAN": {"on_each_member's_sign": {"agree": 9, "disagree": 0, "too_close_to_tell": 2}, "on_each_pair's_order": {"agree": 35, "disagree": 0, "too_close_to_tell": 20}, "mean_difference": -0.000909, "mean_absolute_difference_as_percent_of_the_mean_size": 15.9, "mean_absolute_difference_in_changes_between_members_as_percent_of_their_mean_size": 16.2}, "PBEsol against r2SCAN": {"on_each_member's_sign": {"agree": 9, "disagree": 0, "too_close_to_tell": 2}, "on_each_pair's_order": {"agree": 37, "disagree": 0, "too_close_to_tell": 18}, "mean_difference": -0.000455, "mean_absolute_difference_as_percent_of_the_mean_size": 6.9, "mean_absolute_difference_in_changes_between_members_as_percent_of_their_mean_size": 7.9}}}]}